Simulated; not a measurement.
{"formula": "NiSc6S4", "space_group": "Cmcm", "property": "magnetic ground state among collinear orders", "method": {"name": "r²SCAN", "program": "dft", "known_error": "On metals of V to Ni other than oxides and halides in our tests, it told rightly whether a magnet has a net moment or is an antiferromagnet in 82 of 96, made strong magnets' net moments 14% too large on average, and gave moments to 13 of 22 that have no magnetic order. Its competing phases and elements may have used any of our builds. Put on one zero, their energies agreed within 0.13 meV per atom in nine of ten, but about one magnetic run in fifty ended in another state."}, "structure": {"cell": {"a": 3.591, "b": 12.038, "c": 18.669}, "sites": [["Ni", "4c", 0, 0.1662, 0.25], ["Sc", "4a", 0, 0, 0], ["Sc", "4c", 0, 0.8217, 0.25], ["Sc", "8f", 0, 0.274, 0.0914], ["Sc", "8f", 0, 0.4417, 0.6675], ["S", "8f", 0, 0.0845, 0.6256], ["S", "8f", 0, 0.3591, 0.5395]], "relaxed_in": "r²SCAN", "starting_structure": "a guess, made by putting other elements into another crystal's structure, and relaxing or resizing it with learned potentials"}, "values": {"magnetic_order": "none", "kind_of_order_is_decided_in_this_method": true, "net_moment_μB_per_formula_unit": 0.0}, "ground_state": {"method": "r²SCAN", "program": "dft", "energy_above_hull_meV_per_atom": 3}, "notes_on_the_results": {"notes": ["No lower state came from starting with parallel spins. The first, coarse run had moments, which died in the relaxation."]}}